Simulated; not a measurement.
{"material": "Fm-3m ZrO₂(111) on Cmcm CaSO₄(100)", "family": "junctions of semiconductors and insulators", "design": {"substrate": "CaSO4", "film": "ZrO2 Fm-3m", "fit": 1}, "method": "One abrupt interface between two stoichiometric slabs in vacuum, at 0 K, with the film strained to the substrate. Indices are on the axes of each space group's standard setting. Each crystal was relaxed beforehand in r²SCAN+rVV10 in VASP. The learned potential PET-MAD ranked its faces and endings, and with D3 chose the arrangement, and but for magnetic metals and some other magnets set the film's thinning and inner displacements and each slab's far face, which DFT holds as they are. r²SCAN+rVV10 in our DFT code (PAW, 480 eV, dipole correction) relaxed up to 6 Å on each side of the interface, and the same atoms of each slab alone, for up to three pairs of endings. The values are those of the pair with the highest work of separation less the cost of its two cuts, which is the potential's less what the bare slabs gain in DFT. Band edges are those of the unstrained bulk crystals in HSE06, plus any spin–orbit shift from r²SCAN in VASP, lined up by the atoms' potentials in each slab's middle, and followed to the interface along any field there.", "check_against_measurements": {"summary": "The valence offsets were compared with published measurements on 103 pairs, whatever face was measured, and the conduction offsets on 40, many of them derived from measured gaps. They were 0.91 and 0.93 eV off (root mean square). Half of the valence offsets were within 0.38 eV, but 19 missed by over 1 eV, and the worst by 3.9 eV. Sorted afterwards, those with a face that is said to be made neutral by a partly filled plane, or with a warning of a field, did no better than predicting no change, and those with a gap of over 6 eV were about 1.2 eV off. The work and the dipole are unchecked. About a fifth of the library was added after this comparison: most of its magnets, ordered alloys and semimetals, every crystal of over 24 atoms, and those with Pr, Nd or a noble gas.", "properties": {"valence offset": {"bar": "missed, with a mean error in a change of 0.92 eV, against a bar of 0.35 and 1.76 for predicting no change", "least_change_taken_as_resolved": "0.95 eV"}, "conduction offset": {"bar": "missed, with a mean error in a change of 0.70 eV, against a bar of 0.35 and 1.42 for predicting no change", "least_change_taken_as_resolved": "0.95 eV"}}}, "known_limit": "Our DFT code often warns that a k-mesh, which is shifted off Γ, lacks the crystal's symmetry. For 107 bulk crystals with that warning, the HSE06 gaps were within 0.1 eV of VASP's. Its effect on the slabs is untested.", "warnings": ["Nothing tests how far the two crystals would react in time, or whether this interface could be grown. Other faces, endings or oxygen contents can give very different values."], "substrate": {"formula": "CaSO4", "space_group": "Cmcm", "lattice_lengths_A": [6.945, 6.18, 6.971], "face": "(100)", "cells_in_the_ending": 1, "outer_planes_before_relaxing": "O₂, Ca₂S₂O₄ at 1.2 Å, O₂ at 2.4 Å", "on_the_relaxed_bare_face": "each element's outermost atom lies at a depth of 0.0 Å for O, 1.1 Å for S and 1.2 Å for Ca", "hse06_gap_eV": 8.22, "r2scan_rvv10_gap_without_spin_orbit_coupling_eV": 6.95, "spin_orbit_coupling_included": false, "bare_ionisation_energy_eV": 8.86, "bare_electron_affinity_eV": 0.65}, "film": {"formula": "ZrO2", "space_group": "Fm-3m", "lattice_lengths_A": [5.081, 5.081, 5.081], "face": "(111)", "cells_in_the_ending": 1, "outer_planes_before_relaxing": "O, Zr at 0.7 Å, O at 1.5 Å, O at 2.9 Å", "on_the_relaxed_bare_face": "each element's outermost atom lies at a depth of 0.0 Å for O and 0.8 Å for Zr", "note": "The lattice lengths are the unstrained crystal's, and the bare levels the strained film's.", "hse06_gap_eV": 5.0, "r2scan_rvv10_gap_without_spin_orbit_coupling_eV": 3.89, "spin_orbit_coupling_included": true, "bare_ionisation_energy_eV": 7.99, "bare_electron_affinity_eV": 2.99}, "fit": "4 cells of ZrO₂(111) on 1 of CaSO₄(100), with [1-21] along [010], in 43.1 Å² and 156 atoms; the film is strained by −0.7% and −3.0% in the plane and +2.2% along its normal", "values": {"valence_offset_eV": 0.81, "conduction_offset_eV": -2.41, "work_of_separation_J_per_m2": 0.86, "shortest_distance_across_A": 2.18, "interface_dipole_eV": -0.06, "alignment": "straddling (type I), with the lower conduction edge in ZrO₂ and the higher valence edge in ZrO₂"}, "standard_errors": {}, "definitions": {"valence_offset_eV": "The film's valence edge less the substrate's.", "conduction_offset_eV": "The film's conduction edge less the substrate's.", "work_of_separation_J_per_m2": "The energy to part the interface into two relaxed slabs, with the film still strained.", "shortest_distance_across_A": "The shortest distance between an atom of the substrate and one of the film.", "interface_dipole_eV": "How far joining raises the film's levels against the substrate's, from where a common vacuum level puts them."}, "search": ["the learned potential PET-MAD, with D3's dispersion, relaxed 32 placings, and has a work of separation of 0.90 J/m² for this one", "CaSO₄ ends, before relaxing and in one cell of its face, in O₂, Ca₂S₂O₄ at 1.2 Å, O₂ at 2.4 Å", "ZrO₂ ends, before relaxing and in one cell of its face, in O, Zr at 0.7 Å, O at 1.5 Å, O at 2.9 Å"], "other_endings": [], "bonding": "shortest distance across 2.18 Å (Zr–O, the film's atom first); contacts within 1.17 times their covalent radii and 0.7 Å of both atoms' shortest: Zr–O 4.6 per nm² at 2.18–2.34 Å, O–Ca 2.3 per nm² at 2.40 Å", "structure": {"cell_A": [[6.18, 0.0, 0.0], [0.0, 6.971, 0.0], [0.0, 0.0, 56.0]], "symbols": "O O Ca Ca S S O O O O O O O O Ca Ca S S O O O O O O O O Ca Ca S S O O O O O O O O Ca Ca S S O O O O O O O O Ca Ca S S O O O O O O O O Ca Ca S S O O O O O O O Zr O O Zr O O Zr O O Zr O O Zr O O Zr O O Zr O O Zr O O Zr O O Zr O O Zr O O Zr O O Zr O O Zr O O Zr O O Zr O O Zr O O Zr O O Zr O O Zr O O Zr O O Zr O O Zr O O Zr O O Zr O O Zr O O Zr O O Zr O", "substrate_atoms": 72, "positions_from_the_learned_potential_A": [[0.05, 5.23, 7.58], [6.13, 1.75, 7.58], [4.07, 1.74, 8.83], [2.11, 5.23, 8.83], [0.93, 1.75, 8.65], [5.25, 5.23, 8.66], [4.33, 4.06, 8.59], [1.85, 2.92, 8.59], [1.85, 0.57, 8.59], [4.33, 6.4, 8.6], [0.19, 1.74, 9.94], [6.0, 5.23, 9.95], [3.03, 5.23, 11.04], [3.15, 1.74, 11.04], [0.92, 1.74, 12.21], [5.26, 5.23, 12.21], [4.03, 1.74, 12.23], [2.15, 5.23, 12.23], [1.27, 4.05, 12.22], [4.91, 2.93, 12.22], [4.91, 0.56, 12.22], [1.27, 6.41, 12.22], [3.16, 1.74, 13.42], [3.02, 5.23, 13.42], [6.11, 5.23, 14.52], [0.07, 1.74, 14.52], [4.01, 1.74, 15.7], [2.17, 5.23, 15.7], [0.94, 1.74, 15.7], [5.24, 5.23, 15.7], [4.36, 4.05, 15.7], [1.82, 2.92, 15.7], [1.82, 0.56, 15.7], [4.36, 6.41, 15.7], [0.07, 1.74, 16.89], [6.11, 5.23, 16.89], [3.02, 5.23, 17.99], [3.16, 1.74, 17.99], [0.92, 1.74, 19.18], [5.26, 5.23, 19.18], [4.03, 1.74, 19.18], [2.15, 5.23, 19.18], [1.27, 4.05, 19.18], [4.91, 2.92, 19.18], [4.91, 0.56, 19.18], [1.27, 6.41, 19.18], [3.16, 1.74, 20.36], [3.02, 5.23, 20.36], [6.11, 5.23, 21.46], [0.07, 1.74, 21.46], [4.03, 1.74, 22.59], [2.18, 5.23, 22.64], [0.96, 1.74, 22.64], [5.26, 5.23, 22.67], [4.37, 4.05, 22.68], [1.84, 2.93, 22.62], [1.84, 0.56, 22.62], [4.37, 6.41, 22.68], [0.11, 1.74, 23.84], [6.14, 5.23, 23.86], [2.9, 5.23, 24.93], [3.14, 1.75, 24.85], [0.96, 1.75, 26.2], [5.27, 5.24, 26.24], [4.09, 1.75, 25.97], [2.14, 5.24, 26.19], [1.25, 4.06, 26.3], [4.96, 2.93, 25.95], [4.96, 0.57, 25.96], [1.25, 6.41, 26.29], [3.22, 1.75, 27.19], [3.16, 5.24, 27.26], [5.59, 5.24, 48.42], [3.48, 5.24, 47.58], [4.55, 0.01, 46.82], [3.48, 5.24, 45.4], [4.52, 0.01, 44.63], [5.54, 5.24, 43.87], [4.48, 0.01, 42.4], [5.52, 5.24, 41.64], [3.46, 5.24, 40.87], [5.51, 5.24, 39.4], [3.46, 5.24, 38.64], [4.49, 0.01, 37.88], [3.45, 5.24, 36.4], [4.49, 0.01, 35.64], [5.52, 5.24, 34.88], [4.55, 6.91, 33.34], [5.6, 5.24, 32.66], [3.14, 5.24, 31.76], [5.35, 5.24, 30.6], [3.48, 5.24, 29.59], [4.72, 6.84, 28.71], [5.59, 1.76, 48.42], [3.48, 1.75, 47.58], [4.55, 3.5, 46.82], [3.48, 1.75, 45.4], [4.52, 3.49, 44.63], [5.54, 1.75, 43.87], [4.48, 3.5, 42.4], [5.52, 1.76, 41.64], [3.46, 1.76, 40.87], [5.51, 1.76, 39.4], [3.46, 1.76, 38.64], [4.49, 3.5, 37.88], [3.45, 1.76, 36.4], [4.49, 3.5, 35.64], [5.52, 1.76, 34.88], [4.55, 3.57, 33.34], [5.5, 1.75, 32.65], [3.4, 1.75, 32.14], [5.32, 1.75, 30.49], [3.63, 1.75, 29.34], [4.73, 3.65, 28.7], [2.5, 0.01, 48.42], [0.39, 0.01, 47.58], [1.46, 1.75, 46.82], [0.39, 0.01, 45.4], [1.43, 1.75, 44.63], [2.45, 0.01, 43.87], [1.39, 1.76, 42.4], [2.43, 0.01, 41.64], [0.37, 0.01, 40.87], [2.42, 0.01, 39.4], [0.37, 0.01, 38.64], [1.4, 1.76, 37.88], [0.36, 0.01, 36.4], [1.4, 1.76, 35.64], [2.43, 0.01, 34.88], [1.3, 1.75, 33.47], [2.43, 0.04, 32.65], [0.5, 0.06, 31.79], [2.56, 0.21, 30.16], [0.36, 0.02, 29.68], [0.89, 1.75, 28.59], [2.5, 3.5, 48.42], [0.39, 3.5, 47.58], [1.46, 5.24, 46.82], [0.39, 3.5, 45.4], [1.43, 5.24, 44.63], [2.45, 3.5, 43.87], [1.39, 5.24, 42.4], [2.43, 3.5, 41.64], [0.37, 3.5, 40.87], [2.42, 3.5, 39.4], [0.37, 3.5, 38.64], [1.4, 5.24, 37.88], [0.36, 3.5, 36.4], [1.4, 5.24, 35.64], [2.43, 3.5, 34.88], [1.32, 5.24, 33.47], [2.43, 3.47, 32.65], [0.5, 3.45, 31.79], [2.56, 3.3, 30.15], [0.36, 3.49, 29.68], [1.26, 5.24, 29.06]], "relaxed_positions_A": [[0.05, 5.23, 7.58], [6.13, 1.75, 7.58], [4.07, 1.74, 8.83], [2.11, 5.23, 8.83], [0.93, 1.75, 8.65], [5.25, 5.23, 8.66], [4.33, 4.06, 8.59], [1.85, 2.92, 8.59], [1.85, 0.57, 8.59], [4.33, 6.4, 8.6], [0.19, 1.74, 9.94], [6.0, 5.23, 9.95], [3.03, 5.23, 11.04], [3.15, 1.74, 11.04], [0.92, 1.74, 12.21], [5.26, 5.23, 12.21], [4.03, 1.74, 12.23], [2.15, 5.23, 12.23], [1.27, 4.05, 12.22], [4.91, 2.93, 12.22], [4.91, 0.56, 12.22], [1.27, 6.41, 12.22], [3.16, 1.74, 13.42], [3.02, 5.23, 13.42], [6.11, 5.23, 14.52], [0.07, 1.74, 14.52], [4.01, 1.74, 15.7], [2.17, 5.23, 15.7], [0.94, 1.74, 15.7], [5.24, 5.23, 15.7], [4.36, 4.05, 15.7], [1.82, 2.92, 15.7], [1.82, 0.56, 15.7], [4.36, 6.41, 15.7], [0.07, 1.74, 16.89], [6.11, 5.23, 16.89], [3.02, 5.23, 17.99], [3.16, 1.74, 17.99], [0.92, 1.74, 19.18], [5.26, 5.23, 19.18], [4.03, 1.74, 19.18], [2.15, 5.23, 19.18], [1.27, 4.05, 19.18], [4.91, 2.92, 19.18], [4.91, 0.56, 19.18], [1.27, 6.41, 19.18], [3.16, 1.74, 20.36], [3.02, 5.23, 20.36], [6.11, 5.23, 21.46], [0.07, 1.74, 21.46], [4.04, 1.74, 22.59], [2.17, 5.23, 22.64], [0.97, 1.74, 22.64], [5.26, 5.23, 22.68], [4.37, 4.05, 22.68], [1.85, 2.93, 22.61], [1.85, 0.56, 22.61], [4.37, 6.41, 22.68], [0.12, 1.75, 23.84], [6.14, 5.23, 23.86], [2.88, 5.23, 24.94], [3.14, 1.75, 24.84], [0.96, 1.75, 26.19], [5.26, 5.23, 26.31], [4.09, 1.75, 25.96], [2.13, 5.24, 26.2], [1.24, 4.06, 26.32], [4.96, 2.93, 25.94], [4.96, 0.57, 25.95], [1.24, 6.41, 26.31], [3.22, 1.75, 27.18], [3.14, 5.24, 27.27], [5.59, 5.24, 48.43], [3.48, 5.24, 47.6], [4.55, 0.01, 46.83], [3.48, 5.24, 45.41], [4.52, 0.01, 44.64], [5.55, 5.24, 43.88], [4.48, 0.01, 42.41], [5.52, 5.24, 41.65], [3.47, 5.24, 40.89], [5.51, 5.24, 39.42], [3.46, 5.24, 38.66], [4.5, 0.01, 37.89], [3.45, 5.24, 36.42], [4.49, 0.01, 35.66], [5.53, 5.24, 34.89], [4.55, 6.91, 33.34], [5.6, 5.24, 32.65], [3.14, 5.24, 31.77], [5.34, 5.24, 30.6], [3.47, 5.24, 29.59], [4.75, 6.83, 28.67], [5.59, 1.75, 48.43], [3.48, 1.75, 47.6], [4.55, 3.49, 46.83], [3.48, 1.75, 45.41], [4.52, 3.49, 44.64], [5.55, 1.75, 43.88], [4.48, 3.5, 42.41], [5.52, 1.75, 41.65], [3.47, 1.75, 40.89], [5.51, 1.75, 39.42], [3.46, 1.75, 38.66], [4.5, 3.5, 37.89], [3.45, 1.75, 36.42], [4.49, 3.5, 35.66], [5.53, 1.75, 34.89], [4.55, 3.57, 33.34], [5.5, 1.75, 32.65], [3.39, 1.75, 32.12], [5.31, 1.75, 30.48], [3.63, 1.75, 29.32], [4.75, 3.65, 28.67], [2.5, 0.01, 48.43], [0.39, 0.01, 47.6], [1.46, 1.75, 46.83], [0.39, 0.01, 45.41], [1.43, 1.75, 44.64], [2.46, 0.01, 43.88], [1.39, 1.75, 42.41], [2.43, 0.01, 41.65], [0.38, 0.01, 40.89], [2.42, 0.01, 39.42], [0.37, 0.01, 38.66], [1.41, 1.75, 37.89], [0.36, 0.01, 36.42], [1.4, 1.75, 35.66], [2.44, 0.01, 34.89], [1.29, 1.75, 33.48], [2.44, 0.03, 32.67], [0.51, 0.06, 31.79], [2.58, 0.2, 30.14], [0.36, 0.02, 29.68], [0.91, 1.75, 28.59], [2.5, 3.5, 48.43], [0.39, 3.49, 47.6], [1.46, 5.24, 46.83], [0.39, 3.49, 45.41], [1.43, 5.23, 44.64], [2.46, 3.49, 43.88], [1.39, 5.24, 42.41], [2.43, 3.5, 41.65], [0.38, 3.5, 40.89], [2.42, 3.5, 39.42], [0.37, 3.5, 38.66], [1.41, 5.24, 37.89], [0.36, 3.5, 36.42], [1.4, 5.24, 35.66], [2.44, 3.5, 34.89], [1.32, 5.24, 33.48], [2.44, 3.47, 32.67], [0.51, 3.45, 31.79], [2.58, 3.31, 30.13], [0.36, 3.48, 29.67], [1.25, 5.24, 29.06]], "largest_force_eV_per_A": 0.03}, "run_times": ["structure search with the learned potential PET-MAD and D3 (156 atoms): 591 s on 16 vCPUs (AMD EPYC).", "r²SCAN+rVV10 potentials and edges of a bulk crystal in our DFT code, 2 runs (3 to 12 atoms): 3 to 5 s each on 16 vCPUs (AMD EPYC).", "HSE06 band edges of a bulk crystal in our DFT code, 2 runs (3 to 12 atoms): 7 to 8 s each on 16 vCPUs (AMD EPYC, Intel Xeon).", "r²SCAN+rVV10 relaxation of a slab in our DFT code, 3 runs (72 to 156 atoms): 37 to 262 s each on 16 vCPUs (AMD EPYC, Intel Xeon).", "r²SCAN+rVV10 single point of a slab in our DFT code, 3 runs (72 to 156 atoms): 93 to 365 s each on 16 vCPUs (Intel Xeon)."]}